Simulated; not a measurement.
{"formula": "Sc6Zn5Ga", "space_group": "Cmmm", "property": "magnetic ground state among collinear orders", "method": {"name": "r²SCAN", "program": "dft", "known_error": "On metals with no moment on V to Ni or in an f shell in our tests, it told rightly whether a magnet has a net moment or is an antiferromagnet in 4 of 7, gave moments to 7 of 18 that have no magnetic order, and made weak magnets' moments several times too large. Its competing phases and elements may have used any of our builds. Put on one zero, their energies agreed within 0.13 meV per atom in nine of ten, but about one magnetic run in fifty ended in another state."}, "structure": {"cell": {"a": 4.713, "b": 14.148, "c": 6.654}, "sites": [["Sc", "4k", 0, 0, 0.2497], ["Sc", "8n", 0, 0.3332, 0.2487], ["Zn", "2b", 0.5, 0, 0], ["Zn", "4i", 0, 0.1662, 0], ["Zn", "4j", 0, 0.1703, 0.5], ["Ga", "2c", 0.5, 0, 0.5]], "relaxed_in": "r²SCAN", "starting_structure": "a guess, made by putting other elements into another crystal's structure, and relaxing or resizing it with learned potentials"}, "values": {"magnetic_order": "none", "kind_of_order_is_decided_in_this_method": true, "net_moment_μB_per_formula_unit": 0.0}, "ground_state": {"method": "r²SCAN", "program": "dft", "energy_above_hull_meV_per_atom": 0}, "notes_on_the_results": {"notes": ["No lower state came from starting with parallel or opposed spins."]}}